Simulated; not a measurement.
{"material": "C2/c Ta₂O₅(100) on F-43m ZnS(110)", "family": "junctions of semiconductors and insulators", "design": {"substrate": "ZnS", "film": "Ta2O5", "fit": 1}, "method": "One abrupt interface between two stoichiometric slabs in vacuum, at 0 K, with the film strained to the substrate. Indices are on the axes of each space group's standard setting. Each crystal was relaxed beforehand in r²SCAN+rVV10 in VASP. The learned potential PET-MAD ranked its faces and endings, and with D3 chose the arrangement, and but for magnetic metals and some other magnets set the film's thinning and inner displacements and each slab's far face, which DFT holds as they are. r²SCAN+rVV10 in our DFT code (PAW, 480 eV, dipole correction) relaxed up to 6 Å on each side of the interface, and the same atoms of each slab alone, for up to three pairs of endings. The values are those of the pair with the highest work of separation less the cost of its two cuts, which is the potential's less what the bare slabs gain in DFT. Band edges are those of the unstrained bulk crystals in HSE06, plus any spin–orbit shift from r²SCAN in VASP, lined up by the atoms' potentials in each slab's middle, and followed to the interface along any field there.", "check_against_measurements": {"summary": "The valence offsets were compared with published measurements on 103 pairs, whatever face was measured, and the conduction offsets on 40, many of them derived from measured gaps. They were 0.91 and 0.93 eV off (root mean square). Half of the valence offsets were within 0.38 eV, but 19 missed by over 1 eV, and the worst by 3.9 eV. Sorted afterwards, those with a face that is said to be made neutral by a partly filled plane, or with a warning of a field, did no better than predicting no change, and those with a gap of over 6 eV were about 1.2 eV off. The work and the dipole are unchecked. About a fifth of the library was added after this comparison: most of its magnets, ordered alloys and semimetals, every crystal of over 24 atoms, and those with Pr, Nd or a noble gas.", "properties": {"valence offset": {"bar": "missed, with a mean error in a change of 0.92 eV, against a bar of 0.35 and 1.76 for predicting no change", "least_change_taken_as_resolved": "0.95 eV"}, "conduction offset": {"bar": "missed, with a mean error in a change of 0.70 eV, against a bar of 0.35 and 1.42 for predicting no change", "least_change_taken_as_resolved": "0.95 eV"}}}, "known_limit": "Our DFT code often warns that a k-mesh, which is shifted off Γ, lacks the crystal's symmetry. For 107 bulk crystals with that warning, the HSE06 gaps were within 0.1 eV of VASP's. Its effect on the slabs is untested.", "warnings": ["This is the B form of Ta₂O₅, which is made under pressure, and not the form of usual films.", "Nothing tests how far the two crystals would react in time, or whether this interface could be grown. Other faces, endings or oxygen contents can give very different values."], "substrate": {"formula": "ZnS", "space_group": "F-43m", "lattice_lengths_A": [5.37, 5.37, 5.37], "face": "(110)", "cells_in_the_ending": 1, "outer_planes_before_relaxing": "ZnS, ZnS at 1.9 Å", "on_the_relaxed_bare_face": "each element's outermost atom lies at a depth of 0.0 Å for S and 0.6 Å for Zn", "hse06_gap_eV": 3.4, "r2scan_rvv10_gap_without_spin_orbit_coupling_eV": 2.7, "spin_orbit_coupling_included": true, "bare_ionisation_energy_eV": 6.79, "bare_electron_affinity_eV": 3.39}, "film": {"formula": "Ta2O5", "space_group": "C2/c", "lattice_lengths_A": [12.798, 4.838, 5.511], "face": "(100)", "cells_in_the_ending": 1, "outer_planes_before_relaxing": "O₂, Ta₂ at 0.8 Å, O₂ at 1.2 Å, O₂ at 2.5 Å", "on_the_relaxed_bare_face": "each element's outermost atom lies at a depth of 0.0 Å for O and 0.8 Å for Ta", "note": "The lattice lengths are the unstrained crystal's, and the bare levels the strained film's.", "hse06_gap_eV": 4.69, "r2scan_rvv10_gap_without_spin_orbit_coupling_eV": 3.68, "spin_orbit_coupling_included": true, "bare_ionisation_energy_eV": 8.81, "bare_electron_affinity_eV": 4.12}, "fit": "3 cells of Ta₂O₅(100) on 4 of ZnS(110), with [001] along [001], in 81.6 Å² and 206 atoms; the film is strained by +4.7% and −2.5% in the plane and −0.3% along its normal", "values": {"valence_offset_eV": -2.31, "conduction_offset_eV": -1.02, "work_of_separation_J_per_m2": 0.42, "shortest_distance_across_A": 2.05, "interface_dipole_eV": -0.29, "alignment": "staggered (type II), with the lower conduction edge in Ta₂O₅ and the higher valence edge in ZnS"}, "standard_errors": {}, "definitions": {"valence_offset_eV": "The film's valence edge less the substrate's.", "conduction_offset_eV": "The film's conduction edge less the substrate's.", "work_of_separation_J_per_m2": "The energy to part the interface into two relaxed slabs, with the film still strained.", "shortest_distance_across_A": "The shortest distance between an atom of the substrate and one of the film.", "interface_dipole_eV": "How far joining raises the film's levels against the substrate's, from where a common vacuum level puts them."}, "search": ["the learned potential PET-MAD, with D3's dispersion, relaxed 32 placings, and has a work of separation of 0.40 J/m² for this one", "ZnS ends, before relaxing and in one cell of its face, in ZnS, ZnS at 1.9 Å", "Ta₂O₅ ends, before relaxing and in one cell of its face, in O₂, Ta₂ at 0.8 Å, O₂ at 1.2 Å, O₂ at 2.5 Å"], "other_endings": [], "bonding": "shortest distance across 2.05 Å (O–Zn, the film's atom first); contacts within 1.17 times their covalent radii and 0.7 Å of both atoms' shortest: O–Zn 2.5 per nm² at 2.05–2.09 Å, Ta–S 2.5 per nm² at 2.73–2.81 Å", "structure": {"cell_A": [[0.0, 5.37, 0.0], [-15.19, 0.0, 0.0], [0.0, 0.0, 50.4]], "symbols": "Zn S Zn S Zn S Zn S Zn S Zn S Zn S Zn S Zn S Zn S Zn S Zn S Zn S Zn S Zn S Zn S Zn S Zn S Zn S Zn S Zn S Zn S Zn S Zn S Zn S Zn S Zn S Zn S Zn S Zn S Zn S Zn S Zn S Zn S Zn S Zn S Zn S Zn S Zn S Zn S O O Ta Ta O O O O O O Ta Ta O O O O Ta Ta O O O O O O Ta Ta O O O O Ta Ta O O O O O O Ta Ta O O O O Ta Ta O O O O O O Ta Ta O O O O Ta Ta O O O O O O Ta Ta O O O O Ta Ta O O O O O O Ta Ta O O O O Ta Ta O O O O O O Ta Ta O O O O Ta Ta O O O O O O Ta Ta O O O O Ta Ta O O O O O O Ta Ta O O", "substrate_atoms": 80, "positions_from_the_learned_potential_A": [[-9.5, 3.07, 7.31], [-7.6, 4.12, 6.75], [-11.39, 5.37, 8.69], [-9.49, 1.34, 8.79], [-9.49, 2.7, 10.7], [-11.39, 4.05, 10.65], [-7.6, 5.37, 12.57], [-9.49, 1.34, 12.57], [-9.49, 2.69, 14.46], [-7.6, 4.03, 14.46], [-11.39, 0.0, 16.36], [-9.49, 1.34, 16.36], [-9.49, 2.69, 18.26], [-11.39, 4.03, 18.26], [-11.43, 0.05, 20.1], [-9.49, 1.31, 20.07], [-9.5, 2.67, 21.95], [-11.4, 3.99, 21.92], [-11.36, 0.31, 23.38], [-9.47, 1.35, 23.76], [-5.7, 3.07, 7.31], [-3.8, 4.12, 6.75], [-7.59, 5.37, 8.69], [-5.7, 1.34, 8.79], [-5.7, 2.7, 10.7], [-7.59, 4.05, 10.65], [-3.8, 5.37, 12.57], [-5.7, 1.34, 12.57], [-5.7, 2.69, 14.46], [-3.8, 4.03, 14.46], [-7.6, 0.0, 16.36], [-5.7, 1.34, 16.36], [-5.7, 2.69, 18.26], [-7.6, 4.03, 18.26], [-7.55, 0.03, 20.11], [-5.65, 1.33, 20.14], [-5.64, 2.62, 22.1], [-7.57, 3.93, 21.88], [-7.61, 0.25, 23.32], [-5.83, 1.37, 23.97], [-1.9, 3.07, 7.31], [-0.0, 4.12, 6.75], [-3.8, 5.37, 8.69], [-1.9, 1.34, 8.79], [-1.9, 2.7, 10.7], [-3.8, 4.05, 10.65], [-0.0, 5.37, 12.57], [-1.9, 1.34, 12.57], [-1.9, 2.69, 14.46], [-0.0, 4.03, 14.46], [-3.8, 0.0, 16.36], [-1.9, 1.34, 16.36], [-1.9, 2.69, 18.26], [-3.8, 4.03, 18.26], [-3.75, 5.34, 20.24], [-1.9, 1.4, 20.25], [-1.9, 2.68, 22.3], [-3.8, 4.03, 22.18], [-3.9, 0.14, 24.0], [-1.91, 1.33, 24.19], [-13.29, 3.07, 7.31], [-11.39, 4.12, 6.75], [-15.19, 5.37, 8.69], [-13.29, 1.34, 8.79], [-13.29, 2.7, 10.7], [-15.19, 4.05, 10.65], [-11.39, 5.37, 12.57], [-13.29, 1.34, 12.57], [-13.29, 2.69, 14.46], [-11.39, 4.03, 14.46], [0.0, 0.0, 16.36], [-13.29, 1.34, 16.36], [-13.29, 2.69, 18.26], [0.0, 4.03, 18.26], [-0.05, 5.36, 20.24], [-13.34, 1.37, 20.18], [-13.37, 2.78, 22.07], [-0.03, 4.12, 22.24], [-15.06, 0.25, 24.11], [-13.13, 1.5, 23.95], [-4.24, 2.29, 43.65], [-9.02, 4.97, 43.65], [-5.26, 0.82, 42.92], [-8.0, 3.51, 42.92], [-6.49, 4.71, 43.03], [-6.77, 2.02, 43.03], [-8.52, 3.57, 41.1], [-4.73, 0.89, 41.1], [-6.93, 0.09, 39.74], [-6.32, 2.78, 39.73], [-7.89, 3.95, 39.35], [-5.36, 1.26, 39.35], [-8.79, 2.16, 38.59], [-4.46, 4.84, 38.59], [-6.99, 3.81, 37.44], [-6.26, 1.12, 37.44], [-7.9, 2.05, 36.67], [-5.35, 4.73, 36.67], [-8.84, 0.51, 36.29], [-4.4, 3.2, 36.29], [-6.02, 5.1, 34.92], [-7.23, 2.42, 34.92], [-4.4, 1.63, 33.55], [-8.85, 4.31, 33.55], [-5.35, 0.1, 33.17], [-7.9, 2.78, 33.17], [-6.26, 3.7, 32.4], [-6.99, 1.02, 32.4], [-4.46, 5.35, 31.25], [-8.79, 2.66, 31.26], [-5.35, 3.55, 30.52], [-7.88, 0.85, 30.53], [-6.31, 2.04, 30.13], [-6.93, 4.72, 30.09], [-8.51, 1.35, 28.8], [-4.67, 3.96, 28.78], [-6.81, 3.0, 26.91], [-6.39, 0.29, 27.01], [-7.93, 1.41, 27.03], [-5.25, 4.06, 27.01], [-8.98, 5.28, 26.39], [-4.3, 2.57, 26.29], [-9.3, 2.29, 43.65], [-14.09, 4.97, 43.65], [-10.32, 0.82, 42.92], [-13.06, 3.51, 42.92], [-11.56, 4.71, 43.03], [-11.83, 2.02, 43.03], [-13.58, 3.57, 41.1], [-9.8, 0.89, 41.1], [-11.99, 0.09, 39.74], [-11.39, 2.78, 39.73], [-12.95, 3.95, 39.35], [-10.42, 1.26, 39.35], [-13.86, 2.16, 38.59], [-9.52, 4.84, 38.59], [-12.05, 3.81, 37.44], [-11.33, 1.12, 37.44], [-12.96, 2.05, 36.67], [-10.41, 4.73, 36.67], [-13.91, 0.51, 36.29], [-9.47, 3.2, 36.29], [-11.08, 5.1, 34.92], [-12.3, 2.42, 34.92], [-9.46, 1.63, 33.55], [-13.91, 4.31, 33.55], [-10.42, 0.1, 33.17], [-12.96, 2.78, 33.17], [-11.32, 3.7, 32.4], [-12.05, 1.02, 32.4], [-9.52, 5.35, 31.26], [-13.86, 2.63, 31.24], [-10.45, 3.54, 30.53], [-12.98, 0.87, 30.41], [-11.4, 2.03, 30.09], [-12.01, 4.71, 30.17], [-13.46, 1.07, 28.58], [-9.89, 4.05, 28.78], [-11.84, 2.72, 26.96], [-11.67, 5.32, 26.4], [-13.05, 1.33, 26.71], [-10.33, 4.04, 26.96], [-14.38, 5.12, 25.95], [-9.31, 2.62, 26.32], [-14.36, 2.29, 43.65], [-3.96, 4.97, 43.65], [-0.19, 0.82, 42.92], [-2.94, 3.51, 42.92], [-1.43, 4.71, 43.03], [-1.7, 2.02, 43.03], [-3.45, 3.57, 41.1], [-14.86, 0.89, 41.1], [-1.86, 0.09, 39.74], [-1.26, 2.78, 39.73], [-2.82, 3.95, 39.35], [-0.3, 1.26, 39.35], [-3.73, 2.16, 38.59], [-14.58, 4.84, 38.59], [-1.93, 3.81, 37.44], [-1.2, 1.12, 37.44], [-2.83, 2.05, 36.67], [-0.29, 4.73, 36.67], [-3.78, 0.51, 36.29], [-14.53, 3.2, 36.29], [-0.95, 5.1, 34.92], [-2.17, 2.42, 34.92], [-14.53, 1.63, 33.55], [-3.78, 4.31, 33.55], [-0.29, 0.1, 33.17], [-2.83, 2.78, 33.17], [-1.2, 3.7, 32.4], [-1.92, 1.02, 32.4], [-14.6, 5.35, 31.24], [-3.72, 2.66, 31.25], [-0.3, 3.55, 30.54], [-2.83, 0.87, 30.44], [-1.28, 2.05, 30.09], [-1.86, 4.73, 30.1], [-3.49, 1.23, 28.69], [-14.74, 3.93, 28.83], [-1.8, 2.91, 27.02], [-1.45, 0.15, 27.18], [-2.9, 1.37, 26.87], [-0.25, 4.01, 27.09], [-3.95, 5.19, 26.04], [-14.53, 2.46, 26.37]], "relaxed_positions_A": [[-9.5, 3.07, 7.31], [-7.6, 4.12, 6.75], [-11.39, 5.37, 8.69], [-9.49, 1.34, 8.79], [-9.49, 2.7, 10.7], [-11.39, 4.05, 10.65], [-7.6, 5.37, 12.57], [-9.49, 1.34, 12.57], [-9.49, 2.69, 14.46], [-7.6, 4.03, 14.46], [-11.39, 0.0, 16.36], [-9.49, 1.34, 16.36], [-9.49, 2.69, 18.26], [-11.39, 4.03, 18.26], [-11.43, 0.05, 20.09], [-9.5, 1.31, 20.07], [-9.5, 2.68, 21.93], [-11.41, 4.0, 21.93], [-11.34, 0.28, 23.42], [-9.48, 1.4, 23.78], [-5.7, 3.07, 7.31], [-3.8, 4.12, 6.75], [-7.59, 5.37, 8.69], [-5.7, 1.34, 8.79], [-5.7, 2.7, 10.7], [-7.59, 4.05, 10.65], [-3.8, 5.37, 12.57], [-5.7, 1.34, 12.57], [-5.7, 2.69, 14.46], [-3.8, 4.03, 14.46], [-7.6, 0.0, 16.36], [-5.7, 1.34, 16.36], [-5.7, 2.69, 18.26], [-7.6, 4.03, 18.26], [-7.56, 0.03, 20.09], [-5.65, 1.33, 20.15], [-5.65, 2.63, 22.09], [-7.57, 3.94, 21.89], [-7.63, 0.26, 23.33], [-5.84, 1.4, 24.0], [-1.9, 3.07, 7.31], [-0.0, 4.12, 6.75], [-3.8, 5.37, 8.69], [-1.9, 1.34, 8.79], [-1.9, 2.7, 10.7], [-3.8, 4.05, 10.65], [0.0, 5.37, 12.57], [-1.9, 1.34, 12.57], [-1.9, 2.69, 14.46], [0.0, 4.03, 14.46], [-3.8, 0.0, 16.36], [-1.9, 1.34, 16.36], [-1.9, 2.69, 18.26], [-3.8, 4.03, 18.26], [-3.76, 5.34, 20.22], [-1.9, 1.4, 20.26], [-1.91, 2.68, 22.28], [-3.8, 4.03, 22.19], [-3.91, 0.16, 23.98], [-1.91, 1.34, 24.22], [-13.29, 3.07, 7.31], [-11.39, 4.12, 6.75], [-15.19, 5.37, 8.69], [-13.29, 1.34, 8.79], [-13.29, 2.7, 10.7], [-15.19, 4.05, 10.65], [-11.39, 5.37, 12.57], [-13.29, 1.34, 12.57], [-13.29, 2.69, 14.46], [-11.39, 4.03, 14.46], [0.0, 0.0, 16.36], [-13.29, 1.34, 16.36], [-13.29, 2.69, 18.26], [0.0, 4.03, 18.26], [-0.05, 5.35, 20.22], [-13.34, 1.36, 20.19], [-13.36, 2.78, 22.06], [-0.04, 4.11, 22.24], [-15.05, 0.24, 24.1], [-13.12, 1.5, 23.97], [-4.24, 2.28, 43.65], [-9.02, 4.96, 43.65], [-5.26, 0.81, 42.92], [-8.0, 3.49, 42.91], [-6.49, 4.7, 43.02], [-6.77, 2.01, 43.02], [-8.52, 3.56, 41.1], [-4.73, 0.88, 41.1], [-6.93, 0.08, 39.73], [-6.32, 2.76, 39.73], [-7.89, 3.94, 39.35], [-5.36, 1.25, 39.35], [-8.79, 2.14, 38.58], [-4.46, 4.83, 38.58], [-6.99, 3.8, 37.44], [-6.26, 1.11, 37.44], [-7.9, 2.03, 36.67], [-5.35, 4.72, 36.66], [-8.84, 0.5, 36.29], [-4.41, 3.18, 36.29], [-6.02, 5.08, 34.92], [-7.23, 2.4, 34.92], [-4.4, 1.61, 33.55], [-8.85, 4.3, 33.55], [-5.35, 0.08, 33.17], [-7.9, 2.77, 33.17], [-6.26, 3.69, 32.4], [-6.99, 1.0, 32.4], [-4.47, 5.35, 31.25], [-8.79, 2.66, 31.26], [-5.35, 3.56, 30.51], [-7.88, 0.86, 30.51], [-6.31, 2.04, 30.12], [-6.92, 4.73, 30.1], [-8.51, 1.32, 28.77], [-4.65, 3.95, 28.78], [-6.78, 2.96, 26.95], [-6.39, 0.25, 27.03], [-7.92, 1.39, 27.0], [-5.23, 4.05, 27.0], [-8.96, 5.26, 26.36], [-4.29, 2.56, 26.27], [-9.3, 2.28, 43.65], [-14.09, 4.96, 43.65], [-10.32, 0.81, 42.92], [-13.06, 3.49, 42.91], [-11.56, 4.7, 43.02], [-11.83, 2.01, 43.02], [-13.58, 3.56, 41.1], [-9.8, 0.88, 41.1], [-11.99, 0.08, 39.73], [-11.39, 2.76, 39.73], [-12.95, 3.94, 39.35], [-10.43, 1.25, 39.35], [-13.86, 2.14, 38.58], [-9.52, 4.83, 38.58], [-12.05, 3.8, 37.44], [-11.33, 1.11, 37.44], [-12.96, 2.03, 36.67], [-10.42, 4.72, 36.66], [-13.91, 0.5, 36.29], [-9.47, 3.18, 36.29], [-11.08, 5.08, 34.92], [-12.3, 2.4, 34.92], [-9.46, 1.61, 33.55], [-13.91, 4.3, 33.55], [-10.42, 0.08, 33.17], [-12.96, 2.77, 33.17], [-11.32, 3.69, 32.4], [-12.05, 1.0, 32.4], [-9.52, 5.34, 31.26], [-13.85, 2.63, 31.24], [-10.45, 3.55, 30.52], [-12.98, 0.88, 30.4], [-11.4, 2.04, 30.09], [-12.01, 4.71, 30.16], [-13.47, 1.06, 28.58], [-9.86, 4.04, 28.77], [-11.83, 2.71, 26.95], [-11.67, 5.33, 26.43], [-13.04, 1.34, 26.7], [-10.31, 4.04, 26.95], [-14.36, 5.12, 25.96], [-9.29, 2.6, 26.33], [-14.36, 2.28, 43.65], [-3.96, 4.96, 43.65], [-0.2, 0.81, 42.92], [-2.94, 3.49, 42.91], [-1.43, 4.7, 43.02], [-1.7, 2.01, 43.02], [-3.46, 3.56, 41.1], [-14.86, 0.88, 41.1], [-1.86, 0.08, 39.73], [-1.26, 2.76, 39.73], [-2.82, 3.94, 39.35], [-0.3, 1.25, 39.35], [-3.73, 2.14, 38.58], [-14.58, 4.83, 38.58], [-1.93, 3.8, 37.44], [-1.2, 1.11, 37.44], [-2.84, 2.03, 36.67], [-0.29, 4.72, 36.66], [-3.78, 0.5, 36.29], [-14.53, 3.18, 36.29], [-0.95, 5.08, 34.92], [-2.17, 2.4, 34.92], [-14.53, 1.61, 33.55], [-3.79, 4.3, 33.55], [-0.29, 0.08, 33.17], [-2.83, 2.77, 33.17], [-1.2, 3.69, 32.4], [-1.92, 1.0, 32.4], [-14.6, 5.35, 31.24], [-3.72, 2.65, 31.25], [-0.31, 3.56, 30.53], [-2.84, 0.88, 30.43], [-1.28, 2.05, 30.09], [-1.85, 4.74, 30.1], [-3.49, 1.22, 28.69], [-14.72, 3.92, 28.83], [-1.79, 2.9, 27.02], [-1.45, 0.14, 27.2], [-2.89, 1.37, 26.85], [-0.24, 4.02, 27.09], [-3.93, 5.19, 26.04], [-14.52, 2.46, 26.37]], "largest_force_eV_per_A": 0.012}, "run_times": ["structure search with the learned potential PET-MAD and D3 (206 atoms): 382 s on 16 vCPUs (AMD EPYC).", "r²SCAN+rVV10 potentials and edges of a bulk crystal in our DFT code, 2 runs (2 to 14 atoms): 4 to 9 s each on 16 vCPUs (AMD EPYC, Intel Xeon).", "HSE06 band edges of a bulk crystal in our DFT code, 2 runs (2 to 14 atoms): 9 to 10 s each on 16 vCPUs (AMD EPYC, Intel Xeon).", "r²SCAN+rVV10 relaxation of a slab in our DFT code, 3 runs (80 to 206 atoms): 41 to 668 s each on 16 vCPUs (AMD EPYC).", "r²SCAN+rVV10 single point of a slab in our DFT code, 3 runs (80 to 206 atoms): 48 to 200 s each on 16 vCPUs (AMD EPYC, Intel Xeon)."]}